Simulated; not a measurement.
{"formula": "CaGaF5", "space_group": "P2_12_12_1", "property": "orbital make-up of the electronic states", "method": {"name": "r²SCAN, with Löwdin's projections of the states", "program": "our DFT code", "known_error": "In our tests on 61 crystals, our DFT code and VASP agreed within 0.05 eV on a centre and 1 point on a share nine times in ten, but another choice of orbitals often changes a share by 10 to 60% of itself, and typically moves a centre by 0.1 eV, or by 0.3 for an early metal's d and 0.7 for a metal's p."}, "notes": ["Our DFT code projects the states on free atoms' orbitals, made orthogonal by Löwdin's method, and our own script averages over energy, so counts and shares are approximate.", "A shell's centre is the mean energy of the middle 80% of its filled states, over all its element's atoms, and its marks are the means around their 10% and 90% points. Its count includes its share of the bonds, so a formally empty shell has one too.", "What a shell has below the lowest energy that is counted, as in the 2s bands of N, O and F, is left out, so its count can be short.", "Energies are from the valence-band top, and states are counted down to −12 eV, or −17 for Ga 4s. A shell may have gaps between its marks, so its centre is a mean and needn't be a level. Weight in a distant band can pull a mark far out, and the centre too.", "The shares of the highest filled and the lowest empty state are means over any states that are degenerate with them. Those within 0.3 eV can differ, since a flatter band nearby can outweigh that state.", "The empty d shell of Ca is projected on for the shares, and not for the counts.", "The d shell of Ca is wide enough to take in part of the neighbours' states, so its weight in the filled states can be too high.", "The remaining notes are on the crystal's structure and ground state.", "The gap of a halide in r²SCAN is typically 25 to 35% too narrow, by our tests."], "caution": "Some of these results are doubtful; see the notes after them.", "structure": {"cell": {"a": 4.821, "b": 5.352, "c": 13.74}, "sites": [["Ca", "4a", 0.2532, 0.1426, 0.1665], ["Ga", "4a", 0.1883, 0.1705, 0.407], ["F", "4a", 0.0119, 0.3893, 0.069], ["F", "4a", 0.0297, 0.755, 0.2056], ["F", "4a", 0.0628, 1.0008, 0.8226], ["F", "4a", 0.1026, 0.8725, 0.0244], ["F", "4a", 0.1378, 0.5307, 0.8827]], "relaxed_in": "r²SCAN", "starting_structure": "a guess, made by putting other elements into another crystal's structure, and relaxing or resizing it with learned potentials"}, "values": {"filled_shells": {"Ga 4s": {"electrons_per_atom": 0.4, "centre_eV": -4.89, "lower_mark_eV": -5.4, "upper_mark_eV": -3.8}, "Ga 4p": {"electrons_per_atom": 0.5, "centre_eV": -2.88, "lower_mark_eV": -3.8, "upper_mark_eV": -1.7}, "F 2p": {"electrons_per_atom": 5.7, "centre_eV": -1.42, "lower_mark_eV": -3.5, "upper_mark_eV": -0.3}}, "shares_within_0.3_eV_of_the_valence_band_top_percent": {"F 2p": 99, "Ca 3d": 1, "the rest": 1}, "shares_within_0.3_eV_of_the_conduction_band_bottom_percent": {"Ga 4s": 35, "F 2p": 10, "Ga 4p": 2, "Ca 3d": 1, "the rest": 53}, "shares_of_the_highest_filled_state_percent": {"F 2p": 99, "the rest": 1}, "shares_of_the_lowest_empty_state_percent": {"Ga 4s": 33, "F 2p": 8, "Ga 4p": 1, "the rest": 58}}, "ground_state": {"method": "r²SCAN", "program": "our DFT code", "energy_above_hull_meV_per_atom": 20, "magnetic_order": "none"}, "notes_on_the_results": {"notes": ["The rest of the states lies in shells that aren't named, such as most elements' outer s, or in no orbital, as between the atoms. At the conduction-band bottom it is so large that the named shells are a poor description. Most metals' empty p shells aren't projected on, so their neighbours' counts and shares take in part of that weight.", "The remaining notes are on the crystal's structure and ground state.", "The crystal lies 20 meV per atom above another structure of this formula, one built by analogy in space group C2/c."]}, "run_times": {"this_property": ["Our DFT code, r²SCAN single point with density of states, 2 runs (28 atoms, 75 k-points, 528-point k-mesh for the density of states): 1.8 to 3.6 min each on 16 vCPUs (Intel Xeon).", "Of these, the runs added for the analysis of the shells (methods run: r²SCAN) used 58 vCPU-minutes.", "Of these, the runs added for the analysis of the band edges (methods run: r²SCAN) used 29 vCPU-minutes.", "A calculation may also rest on runs that weren't added for it."]}}